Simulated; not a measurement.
{"material": "amorphous As₂₂Si₇Te₇₁", "family": "chalcogenide glasses", "design": {"Ge": 0, "As": 22, "Sb": 0, "Si": 7, "Ga": 0, "chalcogens": {"Te": 100}}, "nominal_atomic_percent": {"As": 22, "Si": 7, "Te": 71.0}, "method": "One small cell of this glass, which a learned potential quenched from the melt. r²SCAN-D3 in the DFT code relaxed the atoms without spin, in a cell whose volume the potential had set, and HSE06 was run on the result. A gap lies between a cell's highest filled and lowest empty levels at Γ. The gap without tail states leaves about four orbitals per hundred atoms out of each band. The formation energy is from the elements' crystals, with no correction. The quench is many orders of magnitude faster than any real melt's, and the glass has no hydrogen or pores, so a deposited film may be denser or lighter. This composition may crystallise or unmix when it is really melted. In tests r²SCAN-D3 lowered the potential's resting cells by 20 to 75 meV/atom, so the potential's structures are approximate.", "check_against_measurements": "None of these values has been checked against measurements.", "atoms_in_the_cell": {"As": 18, "Si": 6, "Te": 58}, "shows_crystalline_order": false, "formation_energy_ev_per_atom": 0.084, "r2scan_gap_ev": 0.327, "r2scan_gap_without_tail_states_ev": 1.013, "hse06_gap_ev": 0.448, "hse06_gap_without_tail_states_ev": 1.351, "relaxation": {"converged": true, "steps": 18, "energy_change_ev": -2.658, "largest_force_left_ev_per_angstrom": 0.059}, "structure_from_the_learned_potential": {"cubic_cell_side_angstrom": 14.071, "positions_angstrom": {"As": [[3.378, 11.767, 13.397], [11.0, 8.393, 5.346], [1.915, 8.081, 10.48], [3.193, 4.041, 6.872], [7.41, 11.487, 12.143], [0.099, 13.155, 3.579], [13.21, 7.49, 6.318], [1.259, 0.515, 6.87], [5.395, 3.992, 2.629], [1.843, 13.424, 12.284], [1.08, 5.903, 13.544], [0.952, 7.696, 2.234], [10.117, 4.479, 11.189], [6.73, 13.701, 9.49], [4.305, 5.685, 5.296], [9.805, 13.866, 8.216], [6.209, 6.247, 13.734], [13.142, 4.485, 13.458]], "Si": [[12.131, 5.353, 3.657], [12.721, 7.15, 2.206], [6.821, 12.739, 1.478], [13.196, 13.593, 7.235], [7.911, 2.244, 1.301], [3.617, 6.695, 11.428]], "Te": [[4.062, 11.974, 6.167], [13.747, 4.94, 5.512], [7.09, 1.83, 11.206], [11.22, 10.478, 13.596], [9.966, 6.088, 4.678], [2.848, 1.942, 3.478], [5.743, 2.934, 0.2], [9.71, 3.924, 0.769], [7.072, 9.844, 3.994], [13.0, 9.748, 8.469], [9.757, 7.563, 8.635], [4.201, 7.949, 13.559], [1.019, 8.545, 4.758], [3.546, 10.037, 9.786], [13.086, 12.694, 9.599], [6.637, 6.329, 2.249], [9.853, 1.842, 11.104], [1.167, 0.838, 0.321], [0.876, 2.512, 8.494], [0.194, 1.628, 4.615], [13.819, 10.119, 12.642], [7.293, 2.434, 3.716], [8.326, 7.538, 12.785], [1.702, 6.593, 8.335], [7.556, 0.873, 7.336], [12.76, 4.575, 10.826], [1.346, 10.84, 0.778], [1.665, 5.177, 1.96], [11.712, 3.104, 2.582], [4.839, 3.717, 8.916], [11.469, 9.239, 2.883], [13.271, 1.446, 10.512], [4.565, 9.04, 3.058], [8.733, 0.026, 0.514], [13.053, 11.732, 5.538], [3.021, 11.306, 3.635], [12.557, 0.363, 13.906], [7.076, 7.97, 6.903], [9.562, 11.457, 7.09], [9.425, 4.832, 8.682], [5.675, 6.171, 10.022], [2.683, 4.438, 12.088], [7.042, 11.003, 8.084], [11.802, 6.685, 13.965], [3.933, 7.753, 6.877], [9.969, 11.62, 11.412], [12.066, 7.93, 10.348], [6.889, 9.12, 10.998], [4.492, 13.551, 0.932], [4.131, 13.799, 9.077], [11.892, 13.342, 2.314], [6.804, 5.291, 6.035], [11.372, 1.124, 6.574], [7.028, 12.644, 3.987], [3.712, 1.007, 11.483], [4.312, 1.881, 5.816], [7.434, 10.497, 0.514], [1.934, 10.885, 7.633]]}}, "structure_relaxed_by_dft": {"cubic_cell_side_angstrom": 14.071, "positions_angstrom": {"As": [[3.575, 11.78, 13.128], [10.718, 8.013, 5.689], [2.027, 7.973, 10.625], [3.365, 4.151, 7.514], [7.413, 11.485, 11.925], [0.37, 13.188, 3.303], [13.038, 7.193, 6.5], [1.224, 0.938, 6.758], [5.848, 4.202, 3.073], [1.718, 13.184, 12.317], [1.199, 6.026, 13.612], [0.534, 7.718, 2.522], [10.164, 4.242, 10.951], [7.052, 13.98, 9.826], [3.675, 5.714, 5.547], [9.837, 13.728, 8.093], [6.413, 6.19, 13.756], [13.274, 4.583, 13.614]], "Si": [[11.701, 5.162, 3.691], [12.317, 7.087, 2.479], [6.768, 12.782, 1.293], [13.162, 13.974, 7.02], [7.931, 2.314, 1.293], [3.792, 6.61, 11.526]], "Te": [[3.999, 11.834, 5.97], [13.408, 4.678, 5.425], [7.031, 1.97, 11.483], [11.12, 10.451, 13.509], [9.605, 5.737, 4.96], [3.186, 2.468, 3.706], [5.66, 3.02, 0.492], [9.657, 3.999, 0.53], [7.135, 9.661, 3.485], [12.708, 9.877, 7.833], [9.675, 7.241, 8.88], [4.399, 7.877, 13.62], [0.747, 8.442, 4.993], [3.517, 10.073, 9.909], [13.033, 13.017, 9.366], [7.077, 6.424, 2.251], [10.265, 1.619, 10.887], [1.111, 0.755, 0.241], [0.975, 3.111, 8.165], [0.449, 1.646, 4.275], [13.617, 10.069, 12.395], [7.711, 2.453, 3.79], [8.556, 7.602, 12.984], [1.579, 6.617, 8.508], [7.594, 0.815, 7.433], [12.752, 4.795, 11.033], [1.677, 10.316, 0.227], [1.587, 5.318, 2.057], [11.499, 3.062, 2.345], [5.307, 3.391, 9.62], [11.056, 9.109, 3.257], [13.088, 1.576, 10.405], [4.492, 8.712, 3.131], [8.695, 0.114, 0.409], [13.485, 11.963, 5.488], [3.102, 11.041, 3.465], [12.474, 0.349, 13.965], [6.662, 8.161, 6.782], [9.516, 11.037, 7.443], [10.175, 4.581, 8.336], [5.863, 6.021, 10.161], [2.732, 4.424, 12.218], [6.767, 10.886, 8.004], [11.9, 6.792, 0.019], [3.858, 8.035, 6.823], [9.955, 12.048, 11.543], [12.054, 8.262, 9.946], [7.446, 9.062, 10.879], [4.538, 13.764, 0.563], [4.466, 13.632, 9.309], [12.035, 13.15, 2.378], [6.236, 5.317, 5.773], [11.113, 1.207, 6.389], [6.993, 12.428, 3.803], [3.045, 1.04, 11.109], [4.329, 2.026, 6.1], [7.348, 10.521, 0.325], [1.978, 11.133, 7.809]]}}, "run_times": ["a learned potential's quench at 0.5 K/ps in LAMMPS, 4 melts to a run, 4 runs (400 atoms): 4,513 to 5,137 s each on 4 vCPUs (Intel Xeon).", "a learned potential's quench of 6 small cells in LAMMPS (82 atoms): 162 s on 4 vCPUs (Intel Xeon).", "r²SCAN-D3 relaxation, 6 runs (80 to 82 atoms): 245 to 471 s each on 16 vCPUs (AMD EPYC, Intel Xeon).", "r²SCAN-D3 single point, 6 runs (80 to 82 atoms): 10 to 17 s each on 16 vCPUs (AMD EPYC, Intel Xeon).", "HSE06 single point, 6 runs (80 to 82 atoms): 35 to 65 s each on 16 vCPUs (AMD EPYC, Intel Xeon)."]}